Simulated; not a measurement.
{"series": "Pairs of an interstitial H with a defect on a site of C in diamond, at the charge -1", "what_changes": "the partner", "about": "These values are gathered from the members' own records, and the series may have further members that aren't given here. A pair of members is compared in the methods that have both. The methods disagree on it if two put it in opposite orders, each by more than any stated margin, and it's otherwise too close to tell if one is within that margin. Signs are counted likewise. A percentage is null where the mean size is within the margin. Agreement between methods doesn't show that they're right.", "quantities": [{"quantity": "the relaxation volume with the Fermi level tied to the valence band's edge, in Å³", "methods_and_checks": ["Plane-wave PAW DFT, from supercells' stresses, with each method on its own lattice. Against measurements, and as a share of their mean size, HSE06 missed the volumes of 12 dopants in Si, Ge, GaAs and diamond by 20% on average, the pressure shifts of 16 levels in Si, Ge, GaAs and InP by 19%, and the traceless dipoles of 6 defects in Si and diamond by 26%, with every clear sign right. Most of those levels' shifts are largely the band's own. No other host was checked, and so no oxide or nitride."], "members": [{"member": "Al on a site of C", "note": "In the search this pair lay above its separated parts at every Fermi level, so it isn't bound, and would last only while they can't move.", "HSE06": 14.9, "DD-r²SCAN": 15.0, "r²SCAN": 15.3}, {"member": "B on a site of C", "note": "In the search this pair lay above its separated parts at every Fermi level, so it isn't bound, and would last only while they can't move.", "HSE06": 6.6, "DD-r²SCAN": 6.7, "r²SCAN": 6.7}, {"member": "Be on a site of C", "HSE06": 5.8, "DD-r²SCAN": 5.9, "r²SCAN": 5.9}, {"member": "Mg on a site of C", "HSE06": 12.9, "DD-r²SCAN": 13.0, "r²SCAN": 13.3}, {"member": "S on a site of C", "HSE06": 11.2, "DD-r²SCAN": 11.4, "r²SCAN": 11.7}, {"member": "Sn on a site of C", "note": "In the search this pair lay above its separated parts at every Fermi level, so it isn't bound, and would last only while they can't move.", "HSE06": 21.5, "DD-r²SCAN": 21.8, "r²SCAN": 22.3}, {"member": "a vacancy of C", "HSE06": 2.1, "DD-r²SCAN": 2.1, "r²SCAN": 2.1, "HSEsol": 2.0}], "agreement": {"margin": 0.7, "all methods": {"on_each_member's_sign": {"agree": 7, "disagree": 0}, "on_each_pair's_order": {"agree": 21, "disagree": 0}}, "DD-r²SCAN against HSE06": {"on_each_member's_sign": {"agree": 7, "disagree": 0}, "on_each_pair's_order": {"agree": 21, "disagree": 0}, "mean_difference": 0.129, "mean_absolute_difference_as_percent_of_the_mean_size": 1.2, "mean_absolute_difference_in_changes_between_members_as_percent_of_their_mean_size": 1.3}, "r²SCAN against HSE06": {"on_each_member's_sign": {"agree": 7, "disagree": 0}, "on_each_pair's_order": {"agree": 21, "disagree": 0}, "mean_difference": 0.329, "mean_absolute_difference_as_percent_of_the_mean_size": 3.1, "mean_absolute_difference_in_changes_between_members_as_percent_of_their_mean_size": 4.2}}}]}